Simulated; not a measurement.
{"formula": "Ba2PdH6", "space_group": "Cmce", "property": "effective masses", "method": {"name": "r²SCAN without spin–orbit coupling or phonons, as the bare bands' conductivity masses, averaged over each edge's carriers at 300 K", "program": "The DFT code and BoltzTraP2 26.3.1", "known_error": "In our tests against HSE06 with spin–orbit coupling, r²SCAN's mean masses were 8% off for the electrons of 12 semiconductors and 13% off for the holes of nine, which were mostly too light."}, "notes": ["A carrier's mass is the harmonic mean over directions.", "The distance to the next band is the least at one k-point, among the states within 0.1 eV of the edge.", "Coordinates of k are in the reciprocal axes of the conventional cell.", "The remaining notes are on the crystal's structure and ground state.", "The gap in r²SCAN is typically 20 to 30% too narrow, by our tests."], "structure": {"cell": {"a": 14.698, "b": 5.941, "c": 5.941}, "sites": [["Ba", "8d", 0.3573, 0, 0], ["Pd", "4a", 0, 0, 0], ["H", "8d", 0.1127, 0, 0], ["H", "8e", 0.25, 0.2497, 0.25], ["H", "8f", 0, 0.199, 0.801]], "relaxed_in": "r²SCAN", "starting_structure": "a guess, made by putting other elements into another crystal's structure, and relaxing or resizing it with learned potentials"}, "values": {"electron_mass_mₑ": 0.52, "electron_masses_by_direction_mₑ": {"along c": 0.37, "along b": 0.53, "along a": 0.81}, "electron_density_of_states_mass_mₑ": 1.2, "effective_density_of_conduction_states_at_300_K_per_cm3": 3.2e+19, "conduction_bottom_at": "near k = (1, 0, 0.45)", "distance_to_the_next_conduction_band_eV": 0.0, "hole_mass_mₑ": 0.7, "hole_masses_by_direction_mₑ": {"along c": 0.47, "along b": 0.48, "along a": 44}, "hole_density_of_states_mass_mₑ": 9.3, "effective_density_of_valence_states_at_300_K_per_cm3": 7.2e+20, "valence_top_at": "near k = (0.01, 0.21, 0.28)", "distance_to_the_next_valence_band_eV": 0.0}, "ground_state": {"method": "r²SCAN", "program": "dft", "energy_above_hull_meV_per_atom": 0, "magnetic_order": "none"}, "notes_on_the_results": {"notes": ["The valence band comes within 0.02 eV of its top at a point near k = (1, 0.41, 0) too."]}, "run_times": {"this_property": ["r²SCAN single point with band energies, 2 runs (18 atoms, 36 k-points): 6 s (bands at 2 k-points) and 15 s (bands at 42 k-points) on 4 vCPUs (Intel Xeon).", "r²SCAN single point with band energies, 5 runs (18 atoms, 36 k-points): from 6 s (bands at 252 k-points) to 12 s (bands at 320 k-points) on 16 vCPUs (AMD EPYC), summing to 47 s.", "BoltzTraP2, band interpolation and Boltzmann transport (18 atoms, 4 bands, 763 irreducible k-points): 15 s on 4 vCPUs (Intel Xeon).", "Together these used 15 vCPU-minutes."]}}